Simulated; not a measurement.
{"series": "Core-level shifts of the host's atoms around a guest on a site of S next to O on a site of S in bulk 2H-MoS₂", "what_changes": "the guest and the charge, and with them at times the shape or the kind of site", "about": "These values are gathered from the members' own records, and the series may have further members that aren't given here. A pair of members is compared in the methods that have both. The methods disagree on it if two put it in opposite orders, each by more than any stated margin, and it's otherwise too close to tell if one is within that margin. Signs are counted likewise. A percentage is null where the mean size is within the margin. Agreement between methods doesn't show that they're right.", "quantities": [{"quantity": "the Mo 3d shift of the defect's own Mo, or else of the one whose bonds it changes most, or if our count of bonds finds none, of the one within 5.5 Å that has the largest initial-state shift, against its own site in the perfect crystal (or, if it's on none, the mean of the sites), in eV", "methods_and_checks": ["Each is a ΔSCF shift in VASP, with a whole core hole, on r²SCAN's structure in a cell of 120 sites, and is positive for a higher binding energy. A small v is a vacancy. This method missed its lab check: r²SCAN's shifts of hosts' atoms were a mean 56% off those measured for the same bonds at surfaces, at interfaces and in films, mostly too large at charged defects and too small at neutral ones, and its shifts of guests were 89% off. That of Si–H in silicon had the wrong sign, and no metal's line was checked. In our test on one pair of gas molecules, the frozen core of this PAW file for Mo made the Mo 3d shift 7% larger than all-electron ΔSCF's in PySCF."], "members": [{"member": "Cl_S–O_S(+1)", "note": "The Mo is on or near a site of its own, 2.1 Å from the nearest part of the defect, and has 1 O at 2.05 Å, 4 S at 2.39 Å and 1 Cl at 2.48 Å.", "r²SCAN": 0.84, "HSE06": 0.88, "PBEsol": 0.81}, {"member": "F_S–O_S(+1)", "note": "The Mo is on or near a site of its own, 2.0 Å from the nearest part of the defect, and has 1 O at 2.04 Å, 1 F at 2.22 Å and 4 S at 2.38 Å.", "r²SCAN": 0.94, "HSE06": 1.01, "PBEsol": 0.89}, {"member": "F_S–O_S(-1)", "note": "The Mo is on or near a site of its own, 2.1 Å from the nearest part of the defect, and has 1 O at 2.06 Å, 1 F at 2.14 Å and 4 S at 2.38 to 2.41 Å. With the hole the lowest empty level lies only 0.19 eV in r²SCAN and 0.11 eV in PBEsol above the highest filled one, at this k-point. So some charge may have fallen towards that hole, or another final state may lie close by, and this shift is less sure.", "r²SCAN": -0.2, "HSE06": -0.25, "PBEsol": -0.15}, {"member": "N_S–O_S(-1)", "note": "The Mo is on or near a site of its own, 2.0 Å from the nearest part of the defect, and has 1 N at 2.02 Å, 1 O at 2.08 Å and 4 S at 2.41 to 2.42 Å.", "r²SCAN": -0.2, "HSE06": -0.18, "PBEsol": -0.2}, {"member": "O_S–O_S(0)", "note": "The Mo is on or near a site of its own, 2.1 Å from the nearest part of the defect, and has 2 O at 2.06 Å and 4 S at 2.40 Å.", "r²SCAN": 0.47, "HSE06": 0.5, "PBEsol": 0.45}], "agreement": {"margin": 0.1, "all methods": {"on_each_member's_sign": {"agree": 5, "disagree": 0}, "on_each_pair's_order": {"agree": 8, "disagree": 0, "too_close_to_tell": 2}}, "HSE06 against r²SCAN": {"on_each_member's_sign": {"agree": 5, "disagree": 0}, "on_each_pair's_order": {"agree": 8, "disagree": 0, "too_close_to_tell": 2}, "mean_difference": 0.022, "mean_absolute_difference_as_percent_of_the_mean_size": 7.9, "mean_absolute_difference_in_changes_between_members_as_percent_of_their_mean_size": 7.8}, "PBEsol against r²SCAN": {"on_each_member's_sign": {"agree": 5, "disagree": 0}, "on_each_pair's_order": {"agree": 8, "disagree": 0, "too_close_to_tell": 2}, "mean_difference": -0.01, "mean_absolute_difference_as_percent_of_the_mean_size": 5.7, "mean_absolute_difference_in_changes_between_members_as_percent_of_their_mean_size": 6.9}}}]}